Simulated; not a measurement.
{"formula": "Ca2TiO4", "space_group": "Pnma", "property": "orbital make-up of the electronic states", "method": {"name": "r²SCAN, with Löwdin's projections of the states", "program": "our DFT code", "known_error": "In our tests on 61 crystals, our DFT code and VASP agreed within 0.05 eV on a centre and 1 point on a share nine times in ten, but another choice of orbitals often changes a share by 10 to 60% of itself, and typically moves a centre by 0.1 eV, or by 0.3 for an early metal's d and 0.7 for a metal's p."}, "notes": ["Our DFT code projects the states on free atoms' orbitals, made orthogonal by Löwdin's method, and our own script averages over energy, so counts and shares are approximate.", "A shell's centre is the mean energy of the middle 80% of its filled states, over all its element's atoms, and its marks are the means around their 10% and 90% points. Its count includes its share of the bonds, so a formally empty shell has one too.", "What a shell has below the lowest energy that is counted, as in the 2s bands of N, O and F, is left out, so its count can be short.", "Energies are from the valence-band top, and states are counted down to −12 eV. A shell may have gaps between its marks, so its centre is a mean and needn't be a level. Weight in a distant band can pull a mark far out, and the centre too.", "The shares of the highest filled and the lowest empty state are means over any states that are degenerate with them. Those within 0.3 eV can differ, since a flatter band nearby can outweigh that state.", "The rest of the states lies in shells that aren't named, such as most elements' outer s, or in no orbital, as between the atoms. At the lowest empty state it is so large that the named shells are a poor description. Most metals' empty p shells aren't projected on, so their neighbours' counts and shares take in part of that weight.", "The empty d shell of Ca is projected on for the shares, and not for the counts.", "The d shell of Ca is wide enough to take in part of the neighbours' states, so its weight in the filled states can be too high.", "The remaining notes are on the crystal's structure and ground state.", "In a wide-gap oxide of Ti, V, Nb, Ta, Mo or W, the gap in r²SCAN is typically 0 to 15% below the measured edge of absorption, by our tests."], "structure": {"cell": {"a": 11.356, "b": 6.754, "c": 5.39}, "sites": [["Ca", "4a", 0, 0, 0], ["Ca", "4c", 0.2223, 0.25, 0.4929], ["Ti", "4c", 0.4038, 0.25, 0.9351], ["O", "4c", 0.0479, 0.25, 0.7152], ["O", "4c", 0.4071, 0.25, 0.2755], ["O", "8d", 0.1633, 0.5397, 0.2802]], "relaxed_in": "r²SCAN", "starting_structure": "a guess, made by putting other elements into another crystal's structure, and relaxing or resizing it with learned potentials"}, "values": {"filled_shells": {"Ti 3d": {"electrons_per_atom": 2.1, "centre_eV": -1.98, "lower_mark_eV": -2.6, "upper_mark_eV": -1.3}, "O 2p": {"electrons_per_atom": 5.1, "centre_eV": -1.33, "lower_mark_eV": -2.4, "upper_mark_eV": -0.4}}, "shares_within_0.3_eV_of_the_valence_band_top_percent": {"O 2p": 96, "Ca 3d": 2, "the rest": 2}, "shares_within_0.3_eV_of_the_conduction_band_bottom_percent": {"Ti 3d": 39, "Ca 3d": 23, "O 2p": 10, "the rest": 28}, "shares_of_the_highest_filled_state_percent": {"O 2p": 98, "the rest": 2}, "shares_of_the_lowest_empty_state_percent": {"Ti 3d": 27, "Ca 3d": 23, "O 2p": 9, "the rest": 42}}, "ground_state": {"method": "r²SCAN", "program": "our DFT code", "energy_above_hull_meV_per_atom": 0, "magnetic_order": "none"}, "run_times": {"this_property": ["Our DFT code, r²SCAN single point with density of states, 2 runs (28 atoms, 60 k-points, 440-point k-mesh for the density of states): 32 to 34 s each on 16 vCPUs (AMD EPYC).", "Of these, the runs added for the analysis of the shells (methods run: r²SCAN) used 8.5 vCPU-minutes.", "Of these, the runs added for the analysis of the band edges (methods run: r²SCAN) used 9.1 vCPU-minutes.", "A calculation may also rest on runs that weren't added for it."]}}